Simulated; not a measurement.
{"film": "amorphous In₂O₃", "defect": "an oxygen vacancy", "series": "Oxygen vacancies in amorphous In₂O₃, from site to site", "method": "Plane-wave PAW DFT in our DFT code, at the one k-point (¼, ¼, ¼) and at the film's own fixed lattice. r²SCAN found the structures, with the middle of a smooth cutoff at 330 eV in the searches and then at 540 eV. HSE06, DD-PBE0 and HISS are single points at those structures, at 510 eV. DD-PBE0 has 1/ε∞ = 0.243 of exact exchange, by the film's calculated ε∞, and HISS is a double range-separated hybrid. An even number of electrons was relaxed without spin, and then tested for a lower magnetic state in r²SCAN, but in the hybrids only at saddles with a narrow gap. \"HSE06, relaxed\" is no single point, but has each structure converged again in HSE06. At each charge DFT relaxed starting structures about the site, and for a full shell that stayed there a learned potential proposed more. The lowest form at the site was taken, which needn't be the lowest in the cell. Where hops were searched, it then settled, step by step, into any lower minimum that it reaches with its electrons kept, either over less than 0.2 eV or, if that minimum is no hop away, by a way no higher than its lowest hop. Values are for the settled form unless they say otherwise. A vacancy lies at that O site of the perfect film which is left over when all O are matched to those by the least movement, so it can move while trapped electrons stay on some of the same metals. An ionised one often settles at another site, and its main level then includes that move. Annealing, which wasn't done, would let an ionised one find lower sites and the glass close up further about it, and so raise its levels. A hop moves an O or H by over 1.5 Å to another site, or changes what an H is bonded to. It keeps any trapped electrons at every minimum and saddle on its way, and in r²SCAN has a barrier back of at least 0.15 eV. Its barrier is r²SCAN's highest saddle over the start, with no zero-point energy or correction for images. Where it has several, those within 0.1 eV of that one were tested too, and some lower ones, as where its prefactor is large. Its rate adds the waiting time over any of them that lengthens the wait by a quarter or more in some method. An untested one may still be the slowest. A rate is along that one way, and counts no time in any minimum but the start. A hop's end may fall further. A single hop may be undone, so these aren't the activation energies of diffusion. Climbing-image nudged elastic bands (NEBs) ran towards the likeliest neighbouring minima. A saddle was sought at each hump, and any that converged was relaxed down both sides, until saddles, or NEBs with no hump, joined the two ends, or a few rounds had run. The lowest hops found are given, with each sort of end in turn. Rates are from harmonic transition-state theory with quantum modes and no thermal expansion, times Skodje and Truhlar's tunnelling factor for a parabolic barrier. A prefactor is one saddle's rate divided by exp(−barrier/kT), so it includes the zero-point energy, which the barrier leaves out. Every method's rate has r²SCAN's prefactor, in which any other mode within 15 cm⁻¹ of zero counts as 15. The modes are the whole cell's, at the lower cutoff. Structures and charges are r²SCAN's. In, Ga and Zn count as bonded to O within 2.65, 2.35 and 2.5 Å, and to H within 2.45, 2.2 and 2.25. A bond to O is broken or made if it passes that by 0.15 Å on both sides. Coordinates are in Å from the O, the vacant site, the H or the middle of two H.", "film's_making": "The film is modelled by 7 cubic, periodic and stoichiometric cells of 180 atoms, with no surface and no hydrogen of their own. A learned potential cooled each from a melt, at 30 K/ps from 1,900 to 700 K, at no pressure. Most compositions were cooled more slowly, but those like this one then tend to crystallise. 5 more of this film's cells were dropped for beginning to crystallise. r²SCAN relaxed the cells to zero pressure, though a cube keeps a shear stress of about 1 GPa, and aged them: it put a vacancy (neutral, and +2) or a proton at each O, or a hydride beside each metal atom, relaxed, undid that and relaxed again, and kept any form that was over 0.04 eV lower with no O–O or metal–metal bond. A wider search can still find lower ones. A sputtered or ALD film isn't made so, and its structure may differ.", "known_errors": "At 34 sites r²SCAN's search was repeated with twice the effort and another seed. Of their 50 lowest barriers, 37 stayed within 0.05 eV. The rest moved by a median of 24%, and three several-fold, mostly as the defect began in another form. At the full cutoff and with opposite finite differences, 12 hops' r²SCAN prefactors moved by 0.08 of a decade (root mean square; 20%), but the harmonic approximation itself wasn't tested. Converged again in cells eight times as large, in r²SCAN at the lower cutoff, 61 barriers moved by 0.10 eV (root mean square; 12% of their mean), and most where the defect rearranges the film widely. Nine more had saddles whose filled level lay over r²SCAN's conduction edge or within 0.3 eV of it, and at least four of those ionised. Even with their electrons kept at the defect, the nine fell by 25% on average (17% in HSE06 at those structures), and two by over 75%. At the same structures, 31 r²SCAN barriers differed in VASP by 0.05 eV (root mean square; 6%). Against the RPA at the same structures, 36 barriers of defects with H were on average 12% lower in r²SCAN, and 7 to 8% in HSE06 and DD-PBE0, while HISS's scattered by 12%. For 24 of bare vacancies, the root mean square difference was 5% in HSE06 and DD-PBE0, 10% in r²SCAN and 14% in HISS. ", "lab_check": "We found no measured barrier or rate that is known to be this defect's, so these values are unchecked. Models of films' anneals and transistors' drift that were built on like calculations have missed their tests against measurements.", "cell": {"atoms": "In72 O108", "side_Å": 13.45, "film's_density_g/cm³": 6.77}, "site": "cell 6, site 176 (In4), an O that was chosen at random, apart from its cell's others", "charges": [{"charge": "+2", "start": {"vacant_O_site_in_the_perfect_film": {"its_metals_(and_how_many_O_each_has)": "In at 2.05 Å (6 O), In at 2.14 Å (6 O), In at 2.24 Å (7 O), In at 2.57 Å (6 O)", "Bader_charge_e": -1.29, "electron's_potential_energy_over_the_mean_at_O_eV": 0.41}}, "search": "12 relaxations at neighbouring places, 21 NEBs and 20 saddles", "hops": [{"hop": "the vacancy moves", "saddles_on_the_way": 1, "film's_change": {"furthest_move": "O by 1.64 Å", "move_over_0.5_Å": "2 O", "bonds_broken": "3 In–O", "bonds_made": "2 In–O"}, "saddle": {"its_unstable_mode_moves_most": "O", "moving_O's_metals": "In at 2.06 Å (6 O), In at 2.16 Å (6 O), In at 2.51 Å (6 O)", "atoms_within_3.5_Å_of_the_moving_O_xyz": "O 0.00 0.00 0.00; In 0.08 -0.90 1.85; In 0.37 1.73 -1.24; In -0.51 -1.11 -2.19; O -1.63 0.63 -1.98; In -2.69 0.68 -0.16; O 1.24 0.22 -2.49; O -2.36 -0.67 1.51; In 2.52 -1.03 -1.29; O 1.64 2.60 0.18; O 1.00 -2.46 -1.65; O 2.15 -0.13 2.38; O -1.82 -2.44 -1.08; O 0.24 -3.09 1.23", "imaginary_wavenumber_cm⁻¹": 110}, "end": {"metals_about_the_emptied_site": "In4"}, "end_over_the_start_eV": {"r²SCAN": 0.09, "HSE06": 0.03, "DD-PBE0": 0.03, "HISS": -0.07, "HSE06, relaxed": 0.02}, "barrier_eV": {"r²SCAN": 0.42, "HSE06": 0.41, "DD-PBE0": 0.42, "HISS": 0.4, "HSE06, relaxed": 0.41}, "barrier's_range_across_methods": {"eV": 0.02, "percent_of_their_mean": 5}, "zero-point_change_eV": 0.0, "rates": {"100 °C": {"prefactor_THz": 2.2, "log10_of_the_rate_per_second": {"r²SCAN": 6.6, "HSE06": 6.7, "DD-PBE0": 6.7, "HISS": 6.9, "HSE06, relaxed": 6.8}, "range_in_decades": 0.3}, "250 °C": {"prefactor_THz": 2.3, "log10_of_the_rate_per_second": {"r²SCAN": 8.3, "HSE06": 8.4, "DD-PBE0": 8.3, "HISS": 8.5, "HSE06, relaxed": 8.4}, "range_in_decades": 0.2}, "400 °C": {"prefactor_THz": 2.3, "log10_of_the_rate_per_second": {"r²SCAN": 9.2, "HSE06": 9.3, "DD-PBE0": 9.2, "HISS": 9.4, "HSE06, relaxed": 9.3}, "range_in_decades": 0.2}}}, {"hop": "the vacancy moves", "saddles_on_the_way": 2, "at_the_highest": "a rearrangement on the way", "film's_change": {"furthest_move": "O by 1.96 Å", "move_over_0.5_Å": "8 O and 2 In", "bonds_broken": "4 In–O", "bonds_made": "8 In–O"}, "saddle": {"its_unstable_mode_moves_most": "O", "moving_O's_metals": "In at 2.14 Å (6 O), In at 2.16 Å (6 O), In at 2.17 Å (6 O)", "atoms_within_3.5_Å_of_the_moving_O_xyz": "O 0.00 0.00 0.00; In -1.85 -0.75 -0.75; In 1.09 0.44 -1.82; In -0.76 0.59 1.95; O -0.69 -0.84 -2.58; O -1.33 -2.33 0.82; In 0.85 -2.35 1.28; O 2.54 1.20 -0.52; O -2.68 0.17 1.07; O 0.57 -0.79 2.76; O -0.19 1.93 -2.55; O 0.43 2.22 2.31; In 1.96 2.61 0.97; In -1.45 2.83 -1.23; O -2.71 1.07 -1.78", "imaginary_wavenumber_cm⁻¹": 80}, "end": {"metals_about_the_emptied_site": "In4"}, "end_over_the_start_eV": {"r²SCAN": 0.0, "HSE06": 0.13, "DD-PBE0": 0.12, "HISS": 0.21, "HSE06, relaxed": 0.11}, "barrier_eV": {"r²SCAN": 0.44, "HSE06": 0.45, "DD-PBE0": 0.45, "HISS": 0.44, "HSE06, relaxed": 0.45}, "barrier's_range_across_methods": {"eV": 0.01, "percent_of_their_mean": 3}, "zero-point_change_eV": 0.02, "other_saddles_that_slow_it": [{"over_r²SCAN's_highest_eV": {"r²SCAN": -0.09, "HSE06": -0.09, "DD-PBE0": -0.09, "HISS": -0.11}, "imaginary_wavenumber_cm⁻¹": 92, "zero-point_change_eV": 0.02, "prefactor_THz": {"100 °C": 0.23, "250 °C": 0.25, "400 °C": 0.26}}], "rates": {"100 °C": {"prefactor_THz": 0.54, "log10_of_the_rate_per_second": {"r²SCAN": 5.8, "HSE06": 5.7, "DD-PBE0": 5.6, "HISS": 5.8, "HSE06, relaxed": 5.6}, "range_in_decades": 0.2}, "250 °C": {"prefactor_THz": 0.59, "log10_of_the_rate_per_second": {"r²SCAN": 7.4, "HSE06": 7.4, "DD-PBE0": 7.3, "HISS": 7.4, "HSE06, relaxed": 7.3}, "range_in_decades": 0.2}, "400 °C": {"prefactor_THz": 0.61, "log10_of_the_rate_per_second": {"r²SCAN": 8.3, "HSE06": 8.3, "DD-PBE0": 8.2, "HISS": 8.4, "HSE06, relaxed": 8.2}, "range_in_decades": 0.1}}, "notes": ["Its rates count the other saddle given too, while the barrier and the prefactor beside them are those of r²SCAN's highest alone. A height over it is from single points at both saddles, as the search left them, with spin tested only at a narrow gap. Relaxed HSE06 takes HSE06's."]}, {"hop": "the vacancy moves", "saddles_on_the_way": 2, "film's_change": {"furthest_move": "O by 2.42 Å", "move_over_0.5_Å": "9 O and 2 In", "bonds_broken": "8 In–O", "bonds_made": "8 In–O"}, "saddle": {"its_unstable_mode_moves_most": "O", "moving_O's_metals": "In at 2.09 Å (6 O), In at 2.13 Å (5 O), In at 2.28 Å (6 O)", "atoms_within_3.5_Å_of_the_moving_O_xyz": "O 0.00 0.00 0.00; In 1.87 0.53 -0.77; In -1.18 0.36 -1.73; In -0.52 0.36 2.19; O -0.48 -1.84 1.84; O 0.58 1.75 -1.95; In -1.13 -2.49 -0.06; O -2.50 -1.05 -0.68; O 2.62 -1.15 1.06; O -2.71 0.66 1.79; O -2.16 2.12 -1.38; O 1.53 1.23 2.73; O 0.88 -3.32 -0.20; In -0.39 3.37 -0.79", "imaginary_wavenumber_cm⁻¹": 49}, "end": {"metals_about_the_emptied_site": "In4"}, "end_over_the_start_eV": {"r²SCAN": 0.61, "HSE06": 0.73, "DD-PBE0": 0.73, "HISS": 0.86, "HSE06, relaxed": 0.72}, "barrier_eV": {"r²SCAN": 0.92, "HSE06": 0.97, "DD-PBE0": 0.97, "HISS": 1.06, "HSE06, relaxed": 0.97}, "barrier's_range_across_methods": {"eV": 0.15, "percent_of_their_mean": 15}, "zero-point_change_eV": 0.01, "rates": {"100 °C": {"prefactor_THz": 0.29, "log10_of_the_rate_per_second": {"r²SCAN": -0.9, "HSE06": -1.6, "DD-PBE0": -1.6, "HISS": -2.9, "HSE06, relaxed": -1.7}, "range_in_decades": 2.0}, "250 °C": {"prefactor_THz": 0.29, "log10_of_the_rate_per_second": {"r²SCAN": 2.6, "HSE06": 2.1, "DD-PBE0": 2.1, "HISS": 1.2, "HSE06, relaxed": 2.1}, "range_in_decades": 1.4}, "400 °C": {"prefactor_THz": 0.3, "log10_of_the_rate_per_second": {"r²SCAN": 4.6, "HSE06": 4.2, "DD-PBE0": 4.2, "HISS": 3.5, "HSE06, relaxed": 4.2}, "range_in_decades": 1.1}}}]}, {"charge": "0", "start": {"vacant_O_site_in_the_perfect_film": {"its_metals_(and_how_many_O_each_has)": "In at 2.05 Å (6 O), In at 2.14 Å (6 O), In at 2.24 Å (7 O), In at 2.57 Å (6 O)", "Bader_charge_e": -1.29, "electron's_potential_energy_over_the_mean_at_O_eV": 0.41}, "trapped_electrons": {"of_the_highest_filled_level": "In with 4 O has 18% (and gains 0.67 e), In with 5 O has 7% (and gains 0.25 e), In with 5 O has 7% (and gains 0.23 e)", "closest_of_those_metals": "In–In at 3.41 Å, against 3.56 in the perfect film"}}, "search": "13 relaxations at neighbouring places, 5 NEBs and 5 saddles", "ionising": "It can give electrons to the conduction band. In r²SCAN the lowest such way found has its top 0.02 eV over the start. That is only an upper bound, and has no rate, since the band lies well over its true edge at this k-point.", "hops": "None with a converged saddle and its electrons trapped all the way was found within about 3.5 eV, which doesn't show that there is none."}], "note_on_the_runs": "A run of rough relaxations has up to four, with the time of all and the steps of the longest.", "run_times": ["rough r²SCAN relaxations of a search, in our DFT code, 3 runs (179 atoms): 338 to 400 s each on 8 vCPUs (AMD EPYC).", "rough r²SCAN bands, with their saddles and descents, in our DFT code, 21 runs (179 atoms): 162 to 1,904 s each on 8 vCPUs (AMD EPYC).", "r²SCAN saddle search and single point, in our DFT code, 4 runs (179 atoms): 354 to 568 s each on 8 vCPUs (AMD EPYC, Intel Xeon).", "single points in HSE06, DD-PBE0, HISS, with the search for lower states, in our DFT code, 6 runs (179 atoms): 38 to 54 s each on one H200.", "HSE06 saddle search and single point, in our DFT code, 3 runs (179 atoms): 28 to 46 s each on one H200.", "r²SCAN relaxation and single point, in our DFT code, 3 runs (179 atoms): 289 to 351 s each on 8 vCPUs (AMD EPYC).", "HSE06 relaxation and single point, in our DFT code, 3 runs (179 atoms): 25 to 28 s each on one H200.", "the whole cell's rough r²SCAN force constants, by finite differences, in our DFT code, 4 runs (179 atoms): 216 to 245 s each on one H200.", "rough r²SCAN relaxations of a search, in our DFT code, 4 runs (179 atoms): 129 to 1,081 s each on 4 vCPUs (AMD EPYC, Intel Xeon).", "rough r²SCAN bands, with their saddles and descents, in our DFT code, 5 runs (179 atoms): 983 to 2,449 s each on 4 vCPUs (AMD EPYC, Intel Xeon).", "the whole cell's rough r²SCAN force constants, by finite differences, in our DFT code (179 atoms): 226 s on one H100.", "single points in r²SCAN, HSE06, DD-PBE0, HISS, with the search for lower states, in our DFT code, 2 runs (179 atoms): 40 to 45 s each on one H100."]}